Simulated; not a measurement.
{"formula": "TaSbF10", "space_group": "P-1", "property": "infrared spectrum", "method": {"name": "r²SCAN+rVV10, from the harmonic vibrations at Γ and the Born charges, with the response to a field in r²SCAN", "program": "dft", "known_error": "In our tests of r²SCAN on 200 measured infrared and Raman lines of 41 crystals, half of the frequencies were within 1.6% and nine in ten within 7%, soft ones worst, but no intensity was compared with a measurement."}, "notes": ["By symmetry, the optical modes are 36Ag, seen in Raman spectra alone; and 33Au, seen in infrared spectra alone.", "Only a few kinds of bond are examined in naming a mode's motion, so it may also stretch others.", "The lines are at their harmonic, transverse frequencies. Stability away from Γ wasn't calculated. Intensities are areas, averaged over directions and for a mole of the formula as it's written. A relative one has the largest as 100, and is null where symmetry forbids the line. Only the main shares of the kinetic energy are given.", "The values leave out spin–orbit coupling.", "The remaining notes are on the crystal's structure and ground state.", "The gap of a halide in r²SCAN+rVV10 is typically 25 to 35% too narrow, by our tests."], "caution": "The crystal's structure or ground state is in some doubt; see the notes after the results.", "values": {"infrared_active_lines": 33, "strongest_line_cm-1": 655, "its_intensity_km_per_mol": 461, "total_intensity_km_per_mol": 2620, "highest_polar_longitudinal_frequency_cm-1": 773, "lines": [{"frequency_cm-1": 40, "symmetry": "Ag", "relative_intensity": null, "raman_active": true, "kinetic_energy": "F 70%, Ta 16%"}, {"frequency_cm-1": 51, "symmetry": "Au", "relative_intensity": 0, "raman_active": false, "kinetic_energy": "F 99%"}, {"frequency_cm-1": 52, "symmetry": "Ag", "relative_intensity": null, "raman_active": true, "kinetic_energy": "F 60%, Ta 28%"}, {"frequency_cm-1": 53, "symmetry": "Ag", "relative_intensity": null, "raman_active": true, "kinetic_energy": "Ta 42%, F 33%, Sb 24%"}, {"frequency_cm-1": 56, "symmetry": "Ag", "relative_intensity": null, "raman_active": true, "kinetic_energy": "F 45%, Ta 44%"}, {"frequency_cm-1": 69, "symmetry": "Au", "relative_intensity": 2, "raman_active": false, "kinetic_energy": "F 52%, Ta 28%, Sb 20%"}, {"frequency_cm-1": 73, "symmetry": "Ag", "relative_intensity": null, "raman_active": true, "kinetic_energy": "F 82%"}, {"frequency_cm-1": 77, "symmetry": "Au", "relative_intensity": 1, "raman_active": false, "kinetic_energy": "F 98%"}, {"frequency_cm-1": 78, "symmetry": "Ag", "relative_intensity": null, "raman_active": true, "kinetic_energy": "F 76%, Sb 16%"}, {"frequency_cm-1": 82, "symmetry": "Ag", "relative_intensity": null, "raman_active": true, "kinetic_energy": "F 51%, Ta 28%, Sb 21%"}, {"frequency_cm-1": 97, "symmetry": "Au", "relative_intensity": 0, "raman_active": false, "kinetic_energy": "F 95%"}, {"frequency_cm-1": 109, "symmetry": "Au", "relative_intensity": 5, "raman_active": false, "kinetic_energy": "F 71%, Ta 20%"}, {"frequency_cm-1": 116, "symmetry": "Ag", "relative_intensity": null, "raman_active": true, "kinetic_energy": "F 66%, Sb 18%, Ta 16%"}, {"frequency_cm-1": 125, "symmetry": "Au", "relative_intensity": 13, "raman_active": false, "kinetic_energy": "F 80%, Ta 18%"}, {"frequency_cm-1": 135, "symmetry": "Au", "relative_intensity": 13, "raman_active": false, "kinetic_energy": "F 77%, Ta 18%"}, {"frequency_cm-1": 136, "symmetry": "Ag", "relative_intensity": null, "raman_active": true, "kinetic_energy": "F 87%"}, {"frequency_cm-1": 142, "symmetry": "Au", "relative_intensity": 12, "raman_active": false, "kinetic_energy": "F 60%, Ta 30%"}, {"frequency_cm-1": 144, "symmetry": "Ag", "relative_intensity": null, "raman_active": true, "kinetic_energy": "F 99%"}, {"frequency_cm-1": 148, "symmetry": "Ag", "relative_intensity": null, "raman_active": true, "kinetic_energy": "F 51%, Ta 29%, Sb 21%"}, {"frequency_cm-1": 155, "symmetry": "Au", "relative_intensity": 9, "raman_active": false, "kinetic_energy": "F 89%"}, {"frequency_cm-1": 160, "symmetry": "Au", "relative_intensity": 3, "raman_active": false, "kinetic_energy": "F 85%"}, {"frequency_cm-1": 171, "symmetry": "Ag", "relative_intensity": null, "raman_active": true, "kinetic_energy": "F 98%"}, {"frequency_cm-1": 176, "symmetry": "Au", "relative_intensity": 2, "raman_active": false, "kinetic_energy": "F 93%"}, {"frequency_cm-1": 178, "symmetry": "Ag", "relative_intensity": null, "raman_active": true, "kinetic_energy": "F 95%"}, {"frequency_cm-1": 180, "symmetry": "Au", "relative_intensity": 7, "raman_active": false, "kinetic_energy": "F 95%"}, {"frequency_cm-1": 188, "symmetry": "Ag", "relative_intensity": null, "raman_active": true, "kinetic_energy": "F 87%"}, {"frequency_cm-1": 191, "symmetry": "Ag", "relative_intensity": null, "raman_active": true, "kinetic_energy": "F 91%"}, {"frequency_cm-1": 195, "symmetry": "Au", "relative_intensity": 23, "raman_active": false, "kinetic_energy": "F 87%"}, {"frequency_cm-1": 197, "symmetry": "Ag", "relative_intensity": null, "raman_active": true, "kinetic_energy": "F 100%"}, {"frequency_cm-1": 202, "symmetry": "Au", "relative_intensity": 8, "raman_active": false, "kinetic_energy": "F 90%"}, {"frequency_cm-1": 208, "symmetry": "Ag", "relative_intensity": null, "raman_active": true, "kinetic_energy": "F 96%"}, {"frequency_cm-1": 220, "symmetry": "Au", "relative_intensity": 16, "raman_active": false, "kinetic_energy": "F 90%"}, {"frequency_cm-1": 225, "symmetry": "Ag", "relative_intensity": null, "raman_active": true, "kinetic_energy": "F 92%"}, {"frequency_cm-1": 230, "symmetry": "Au", "relative_intensity": 17, "raman_active": false, "kinetic_energy": "F 88%"}, {"frequency_cm-1": 237, "symmetry": "Au", "relative_intensity": 4, "raman_active": false, "kinetic_energy": "F 97%"}, {"frequency_cm-1": 241, "symmetry": "Ag", "relative_intensity": null, "raman_active": true, "kinetic_energy": "F 87%"}, {"frequency_cm-1": 245, "symmetry": "Ag", "relative_intensity": null, "raman_active": true, "kinetic_energy": "F 77%, Sb 21%"}, {"frequency_cm-1": 254, "symmetry": "Au", "relative_intensity": 4, "raman_active": false, "kinetic_energy": "F 77%, Sb 18%"}, {"frequency_cm-1": 264, "symmetry": "Au", "relative_intensity": 11, "raman_active": false, "kinetic_energy": "F 76%, Sb 22%"}, {"frequency_cm-1": 265, "symmetry": "Ag", "relative_intensity": null, "raman_active": true, "kinetic_energy": "F 90%"}, {"frequency_cm-1": 271, "symmetry": "Ag", "relative_intensity": null, "raman_active": true, "kinetic_energy": "F 93%"}, {"frequency_cm-1": 272, "symmetry": "Au", "relative_intensity": 2, "raman_active": false, "kinetic_energy": "F 98%"}, {"frequency_cm-1": 280, "symmetry": "Au", "relative_intensity": 8, "raman_active": false, "kinetic_energy": "F 81%, Sb 16%"}, {"frequency_cm-1": 282, "symmetry": "Ag", "relative_intensity": null, "raman_active": true, "kinetic_energy": "F 95%"}, {"frequency_cm-1": 288, "symmetry": "Ag", "relative_intensity": null, "raman_active": true, "kinetic_energy": "F 78%, Sb 20%"}, {"frequency_cm-1": 302, "symmetry": "Ag", "relative_intensity": null, "raman_active": true, "kinetic_energy": "F 100%"}, {"frequency_cm-1": 309, "symmetry": "Au", "relative_intensity": 5, "raman_active": false, "kinetic_energy": "F 97%"}, {"frequency_cm-1": 312, "symmetry": "Au", "relative_intensity": 0, "raman_active": false, "kinetic_energy": "F 99%"}, {"frequency_cm-1": 317, "symmetry": "Ag", "relative_intensity": null, "raman_active": true, "kinetic_energy": "F 95%"}, {"frequency_cm-1": 479, "symmetry": "Au", "relative_intensity": 58, "raman_active": false, "kinetic_energy": "F 99%", "motion": "stretches Sb–F and Ta–F"}, {"frequency_cm-1": 479, "symmetry": "Ag", "relative_intensity": null, "raman_active": true, "kinetic_energy": "F 99%", "motion": "stretches Sb–F and Ta–F"}, {"frequency_cm-1": 535, "symmetry": "Ag", "relative_intensity": null, "raman_active": true, "kinetic_energy": "F 98%", "motion": "stretches Sb–F and Ta–F"}, {"frequency_cm-1": 542, "symmetry": "Au", "relative_intensity": 58, "raman_active": false, "kinetic_energy": "F 97%", "motion": "stretches Sb–F and Ta–F"}, {"frequency_cm-1": 641, "symmetry": "Au", "relative_intensity": 29, "raman_active": false, "kinetic_energy": "F 97%", "motion": "stretches Sb–F"}, {"frequency_cm-1": 644, "symmetry": "Ag", "relative_intensity": null, "raman_active": true, "kinetic_energy": "F 97%", "motion": "stretches Sb–F"}, {"frequency_cm-1": 655, "symmetry": "Au", "relative_intensity": 100, "raman_active": false, "kinetic_energy": "F 85%", "motion": "stretches Ta–F"}, {"frequency_cm-1": 668, "symmetry": "Ag", "relative_intensity": null, "raman_active": true, "kinetic_energy": "F 88%", "motion": "stretches Ta–F"}, {"frequency_cm-1": 677, "symmetry": "Au", "relative_intensity": 34, "raman_active": false, "kinetic_energy": "F 87%", "motion": "stretches Sb–F"}, {"frequency_cm-1": 680, "symmetry": "Ag", "relative_intensity": null, "raman_active": true, "kinetic_energy": "F 85%", "motion": "stretches Sb–F"}, {"frequency_cm-1": 688, "symmetry": "Au", "relative_intensity": 38, "raman_active": false, "kinetic_energy": "F 90%", "motion": "stretches Sb–F"}, {"frequency_cm-1": 690, "symmetry": "Ag", "relative_intensity": null, "raman_active": true, "kinetic_energy": "F 87%", "motion": "stretches Sb–F and Ta–F"}, {"frequency_cm-1": 694, "symmetry": "Ag", "relative_intensity": null, "raman_active": true, "kinetic_energy": "F 90%", "motion": "stretches Sb–F"}, {"frequency_cm-1": 696, "symmetry": "Au", "relative_intensity": 12, "raman_active": false, "kinetic_energy": "F 94%", "motion": "stretches Ta–F"}, {"frequency_cm-1": 701, "symmetry": "Au", "relative_intensity": 30, "raman_active": false, "kinetic_energy": "F 78%, Sb 21%", "motion": "stretches Sb–F"}, {"frequency_cm-1": 720, "symmetry": "Ag", "relative_intensity": null, "raman_active": true, "kinetic_energy": "F 82%", "motion": "stretches Sb–F and Ta–F"}, {"frequency_cm-1": 721, "symmetry": "Au", "relative_intensity": 34, "raman_active": false, "kinetic_energy": "F 89%", "motion": "stretches Ta–F"}, {"frequency_cm-1": 721, "symmetry": "Ag", "relative_intensity": null, "raman_active": true, "kinetic_energy": "F 87%", "motion": "stretches Ta–F"}, {"frequency_cm-1": 767, "symmetry": "Au", "relative_intensity": 8, "raman_active": false, "kinetic_energy": "F 95%", "motion": "stretches Ta–F"}, {"frequency_cm-1": 769, "symmetry": "Ag", "relative_intensity": null, "raman_active": true, "kinetic_energy": "F 95%", "motion": "stretches Ta–F"}]}, "structure": {"cell": {"a": 5.563, "b": 7.283, "c": 9.018, "alpha": 86.27, "beta": 72.08, "gamma": 79.37}, "sites": [["Ta", "2i", 0.1703, 0.3708, 0.2168], ["Sb", "2i", 0.4792, 0.2258, 0.6756], ["F", "2i", 0.0158, 0.7821, 0.8334], ["F", "2i", 0.0785, 0.3318, 0.4304], ["F", "2i", 0.2181, 0.5311, 0.0445], ["F", "2i", 0.1726, 0.4281, 0.7135], ["F", "2i", 0.2182, 0.9443, 0.3483], ["F", "2i", 0.283, 0.0619, 0.6421], ["F", "2i", 0.3485, 0.5751, 0.2842], ["F", "2i", 0.3743, 0.1916, 0.8914], ["F", "2i", 0.4326, 0.6917, 0.5305], ["F", "2i", 0.4838, 0.2207, 0.166]], "relaxed_in": "r²SCAN+rVV10", "starting_structure": "a guess, made by putting other elements into another crystal's structure, and relaxing or resizing it with learned potentials"}, "ground_state": {"method": "r²SCAN+rVV10", "program": "dft", "energy_above_hull_meV_per_atom": 2, "magnetic_order": "none"}, "notes_on_the_results": {"notes": ["The Born charges, as means over directions and each element's atoms, are 4.90 for Ta, 4.25 for Sb and −0.92 for F. A line's dipole needn't follow from the mean Born charges, since their principal values run from −2.50 to −0.46 for F.", "The remaining notes are on the crystal's structure and ground state.", "The crystal's relaxation moved far from the starting structure."]}, "run_times": {"this_property": ["r²SCAN+rVV10 finite-difference Γ-point phonons with their ground state (24 atoms, 32 k-points): 3.5 min on 16 vCPUs (AMD EPYC).", "r²SCAN DFPT permittivity and Born charges with their ground state (24 atoms, 32 k-points, further k-points of its own for the field's response): 20 s on 16 vCPUs (AMD EPYC).", "Together these used 62 vCPU-minutes."]}}